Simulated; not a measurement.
{"series": "Single impacts of Ar on a free monolayer of h-BN, along the normal, aimed at point 1 of an evenly scattered sequence", "what_changes": "the impact's energy", "about": "These values are gathered from the members' own records, and the series may have further members that aren't given here. A pair of members is compared in the methods that have both. The methods disagree on it if two put it in opposite orders, each by more than any stated margin, and it's otherwise too close to tell if one is within that margin. Signs are counted likewise. A percentage is null where the mean size is within the margin. Agreement between methods doesn't show that they're right.", "quantities": [{"quantity": "the share of its energy that the projectile takes away, in %", "methods_and_checks": ["Each value is from one trajectory of a neutral atom into a slab at rest, by Born–Oppenheimer dynamics in VASP in the functional that is named. It hasn't been checked against measurements. The periodic cells are small, which can change what leaves and the damage. Such cells were tested against much larger ones with Ar, on a learned potential. Where either cell lost an atom off its top, both lost as many in about 70%. The counts of broken bonds differed by 28% of their mean. Bonds are judged by distance."], "members": [{"member": "15 eV", "note": "In r²SCAN: The Ar is reflected, and keeps 1.21 eV (8.0% of its energy). Nothing else leaves within 182 fs. No bond is left broken or new.", "r²SCAN": 8.0}, {"member": "25 eV", "note": "In r²SCAN: The Ar is reflected, and keeps 1.08 eV (4.3% of its energy). Nothing else leaves within 192 fs. No bond is left broken or new.", "r²SCAN": 4.3}, {"member": "35 eV", "note": "In r²SCAN: The Ar is reflected, and keeps 0.76 eV (2.2% of its energy). Nothing else leaves within 277 fs. No bond is left broken or new.", "r²SCAN": 2.2}, {"member": "50 eV", "note": "In r²SCAN: The Ar is reflected, and keeps 3.35 eV (6.7% of its energy). Knocked out through the back: N. Once relaxed, the slab's remaining atoms are within 0.5 Å of their places, and no bond between them is broken or new. Its own record lists a doubt.", "r²SCAN": 6.7}, {"member": "75 eV", "note": "In r²SCAN: The Ar goes right through the slab, and keeps 12.30 eV (16.4% of its energy). Knocked out through the back: N and B. Once relaxed, the slab's remaining atoms are within 0.4 Å of their places, and no bond between them is broken or new. Its own record lists a doubt.", "r²SCAN": 16.4}]}, {"quantity": "the projectile's greatest depth beneath the host's highest atom, in Å", "methods_and_checks": ["Each value is from one trajectory of a neutral atom into a slab at rest, by Born–Oppenheimer dynamics in VASP in the functional that is named. It hasn't been checked against measurements."], "members": [{"member": "15 eV", "r²SCAN": -1.1}, {"member": "25 eV", "r²SCAN": -0.79}, {"member": "35 eV", "r²SCAN": -0.47}, {"member": "50 eV", "note": "Its own record lists a doubt.", "r²SCAN": 0.84}, {"member": "75 eV", "note": "It goes right through the slab. Its own record lists a doubt."}]}, {"quantity": "the greatest kinetic energy of any of the slab's atoms, in eV", "methods_and_checks": ["Each value is from one trajectory of a neutral atom into a slab at rest, by Born–Oppenheimer dynamics in VASP in the functional that is named. It hasn't been checked against measurements."], "members": [{"member": "15 eV", "r²SCAN": 4.02}, {"member": "25 eV", "r²SCAN": 7.19}, {"member": "35 eV", "r²SCAN": 10.62}, {"member": "50 eV", "note": "Its own record lists a doubt.", "r²SCAN": 15.82}, {"member": "75 eV", "note": "Its own record lists a doubt.", "r²SCAN": 18.99}]}, {"quantity": "the potential energy at the step with the greatest force on the projectile, in eV", "methods_and_checks": ["Single points in VASP on structures from one r²SCAN trajectory for each member, counted from the slab at rest and the projectile far away. All the methods share those structures, and what an impact leaves is partly chance, so their agreement doesn't make a jump between members a trend. No such energy has been checked against a measurement."], "members": [{"member": "15 eV", "r²SCAN": 7.36, "r²SCAN+rVV10": 7.22, "PBEsol": 6.77, "RPBE": 7.71}, {"member": "25 eV", "r²SCAN": 11.91, "r²SCAN+rVV10": 11.76, "PBEsol": 11.07, "RPBE": 12.22}, {"member": "35 eV", "r²SCAN": 16.11, "r²SCAN+rVV10": 15.96, "PBEsol": 15.11, "RPBE": 16.41}, {"member": "50 eV", "note": "Its own record lists a doubt.", "r²SCAN": 21.39, "r²SCAN+rVV10": 21.24, "PBEsol": 20.22, "RPBE": 21.66}, {"member": "75 eV", "note": "Its own record lists a doubt.", "r²SCAN": 29.91, "r²SCAN+rVV10": 29.76, "PBEsol": 28.51, "RPBE": 30.14}], "agreement": {"margin": 0.2, "all methods": {"on_each_member's_sign": {"agree": 5, "disagree": 0}, "on_each_pair's_order": {"agree": 10, "disagree": 0}}, "r²SCAN+rVV10 against r²SCAN": {"on_each_member's_sign": {"agree": 5, "disagree": 0}, "on_each_pair's_order": {"agree": 10, "disagree": 0}, "mean_difference": -0.148, "mean_absolute_difference_as_percent_of_the_mean_size": 0.9, "mean_absolute_difference_in_changes_between_members_as_percent_of_their_mean_size": 0.0}, "PBEsol against r²SCAN": {"on_each_member's_sign": {"agree": 5, "disagree": 0}, "on_each_pair's_order": {"agree": 10, "disagree": 0}, "mean_difference": -1.0, "mean_absolute_difference_as_percent_of_the_mean_size": 5.8, "mean_absolute_difference_in_changes_between_members_as_percent_of_their_mean_size": 3.6}, "RPBE against r²SCAN": {"on_each_member's_sign": {"agree": 5, "disagree": 0}, "on_each_pair's_order": {"agree": 10, "disagree": 0}, "mean_difference": 0.292, "mean_absolute_difference_as_percent_of_the_mean_size": 1.7, "mean_absolute_difference_in_changes_between_members_as_percent_of_their_mean_size": 0.5}}}, {"quantity": "the lasting energy of the relaxed slab and of all that left it, in eV", "methods_and_checks": ["Single points in VASP on structures from one r²SCAN trajectory for each member, counted from the slab at rest and the projectile far away. All the methods share those structures, and what an impact leaves is partly chance, so their agreement doesn't make a jump between members a trend. No such energy has been checked against a measurement. The periodic cells are small, which can change what leaves and the damage. Such cells were tested against much larger ones with Ar, on a learned potential. Where either cell lost an atom off its top, both lost as many in about 70%. The counts of broken bonds differed by 28% of their mean. Bonds are judged by distance."], "members": [{"member": "15 eV", "note": "No bond is left broken or new."}, {"member": "25 eV", "note": "No bond is left broken or new."}, {"member": "35 eV", "note": "No bond is left broken or new."}, {"member": "50 eV", "note": "One k-point couples the damage to its periodic images, so each method's value includes +0.00 eV, by which a shifted 2×2 mesh changes r²SCAN's on the same structures. Its own record lists a doubt.", "r²SCAN": 12.75, "r²SCAN+rVV10": 12.8, "PBEsol": 13.17, "RPBE": 11.94}, {"member": "75 eV", "note": "One k-point couples the damage to its periodic images, so each method's value includes +0.00 eV, by which a shifted 2×2 mesh changes r²SCAN's on the same structures. Its own record lists a doubt.", "r²SCAN": 22.96, "r²SCAN+rVV10": 23.1, "PBEsol": 23.95, "RPBE": 21.55}], "agreement": {"margin": 0.3, "all methods": {"on_each_member's_sign": {"agree": 2, "disagree": 0}, "on_each_pair's_order": {"agree": 1, "disagree": 0}}, "r²SCAN+rVV10 against r²SCAN": {"on_each_member's_sign": {"agree": 2, "disagree": 0}, "on_each_pair's_order": {"agree": 1, "disagree": 0}, "mean_difference": 0.095, "mean_absolute_difference_as_percent_of_the_mean_size": 0.5, "mean_absolute_difference_in_changes_between_members_as_percent_of_their_mean_size": 0.9}, "PBEsol against r²SCAN": {"on_each_member's_sign": {"agree": 2, "disagree": 0}, "on_each_pair's_order": {"agree": 1, "disagree": 0}, "mean_difference": 0.705, "mean_absolute_difference_as_percent_of_the_mean_size": 3.9, "mean_absolute_difference_in_changes_between_members_as_percent_of_their_mean_size": 5.6}, "RPBE against r²SCAN": {"on_each_member's_sign": {"agree": 2, "disagree": 0}, "on_each_pair's_order": {"agree": 1, "disagree": 0}, "mean_difference": -1.11, "mean_absolute_difference_as_percent_of_the_mean_size": 6.2, "mean_absolute_difference_in_changes_between_members_as_percent_of_their_mean_size": 5.9}}}]}